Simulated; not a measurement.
{"formula": "Sr3ScSb3", "space_group": "P2_1/c", "property": "Bader charges", "method": {"name": "r²SCAN+rVV10, with Bader's analysis of the density", "program": "our DFT code", "known_error": "In our tests on over 100 crystals, our DFT code's and VASP's mean charges of an element differed by 0.01 e in the median, and by about 0.3 e at most, in perchlorates, where our DFT code's match a calculation with all the electrons."}, "notes": ["A Bader charge is not an oxidation state: in a salt it's usually smaller, and in an alloy it also counts how the atoms share the space.", "Our own script averages the atoms' charges, and gives any maximum of the density on a bond between two like atoms of a non-metal or metalloid to those atoms.", "The values leave out spin–orbit coupling.", "The remaining notes are on the crystal's structure and ground state.", "The gap in r²SCAN+rVV10 is typically 20 to 30% too narrow, by our tests."], "values": {"mean_charges_e": {"Sr": 1.42, "Sc": 1.48, "Sb": -1.91}, "mean_basin_volumes_Å3": {"Sr": 22.2, "Sc": 13.2, "Sb": 57.1}}, "structure": {"cell": {"a": 9.324, "b": 8.369, "c": 13.035, "beta": 98.88}, "sites": [["Sr", "4e", 0.0928, 0.2373, 0.0841], ["Sr", "4e", 0.2223, 0.7399, 0.2254], ["Sr", "4e", 0.4007, 0.1854, 0.8865], ["Sc", "4e", 0.3169, 0.5806, 0.9644], ["Sb", "4e", 0.0969, 0.0771, 0.3362], ["Sb", "4e", 0.2457, 0.6014, 0.4945], ["Sb", "4e", 0.4372, 0.0803, 0.6469]], "relaxed_in": "r²SCAN+rVV10", "starting_structure": "a guess, made by putting other elements into another crystal's structure, and relaxing or resizing it with learned potentials"}, "ground_state": {"method": "r²SCAN+rVV10", "program": "our DFT code", "energy_above_hull_meV_per_atom": 8, "magnetic_order": "none"}, "run_times": {"this_property": ["Our DFT code, r²SCAN+rVV10 single point with Bader charges (28 atoms, 48 k-points): 51 s on 16 vCPUs (AMD EPYC)."]}}